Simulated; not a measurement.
{"formula": "Mg2Pt4In3", "space_group": "Cmce", "property": "plasma frequency and Fermi velocity", "method": {"name": "r²SCAN", "program": "The DFT code and BoltzTraP2 26.3.1", "known_error": "In our tests on 28 metals, its plasma frequencies missed the measured ones by 13% in the median and were mostly too high, most of all in the magnets Fe and FeSn, at 1.7 and 2.6 times the measured."}, "notes": ["BoltzTraP2 interpolated the bands from 5152 irreducible k-points. The sums over the Fermi surface are at 300 K, without spin–orbit coupling. The plasma frequency is Drude's, unscreened. All electrons are taken to have one mean free path λ, which isn't calculated. Correlations that make electrons heavier are left out."], "values": {"plasma_frequency_eV": 4.48, "rms_fermi_velocity_1e5_m_per_s": 6.65, "resistivity_times_mean_free_path_1e-16_ohm_m2": 17.0, "lowest_plasma_frequency_eV": 3.53, "highest_plasma_frequency_eV": 5.2, "resistivity_times_mean_free_path_along_best_axis_1e-16_ohm_m2": 13.1, "resistivity_times_mean_free_path_along_worst_axis_1e-16_ohm_m2": 25.2}, "structure": {"cell": {"a": 5.771, "b": 17.383, "c": 6.889}, "sites": [["Mg", "8f", 0, 0.0924, 0.4087], ["Pt", "8e", 0.25, 0.4196, 0.25], ["Pt", "8f", 0, 0.1581, 0.0475], ["In", "4a", 0, 0, 0], ["In", "8e", 0.25, 0.261, 0.25]], "relaxed_in": "r²SCAN", "starting_structure": "a guess, made by putting other elements into a known structure and scaling its cell"}, "ground_state": {"method": "r²SCAN", "program": "dft", "energy_above_hull_meV_per_atom": 153, "magnetic_order": "none"}, "notes_on_the_results": {"notes": ["The plasma frequency is 5.20 eV along b, 4.56 along c and 3.53 along a, with a root mean square of 4.48. On their own k-mesh, these sums have 0.33 states per eV and atom at the Fermi level.", "The resistivity times λ is 13.1 × 10⁻¹⁶ Ω m² along b, 16.6 along c and 25.2 along a, with a harmonic mean of 17.0."]}, "run_times": {"this_property": ["r²SCAN single point with band energies, 18 runs (18 atoms, 144 k-points): from 19 s (bands at 50 k-points) to 2.1 min (bands at 859 k-points) on 16 vCPUs, summing to 20 min.", "BoltzTraP2, band interpolation and Boltzmann transport, 5 runs (18 atoms): from 5 s (7 bands, 50 irreducible k-points) to 20 s (8 bands, 1,881 irreducible k-points) on 4 vCPUs (AMD EPYC), summing to 45 s.", "BoltzTraP2, band interpolation and Boltzmann transport (18 atoms, 8 bands, 5,152 irreducible k-points): 1.8 min on 32 vCPUs (AMD EPYC).", "Together these used 6.3 vCPU-hours."]}}